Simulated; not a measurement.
{"property": "ideal shear strength", "host": "AlN", "load": "shear on (1 0 -1 0) along [-1 2 -1 0]", "guest": "B on 1 of 2 Al sites", "cell": "AlBN2", "series": ["The ideal strength of wurtzite AlN in shear on (1 0 -1 0) along [-1 2 -1 0], with a guest on 1 of 2 Al sites", "The ideal strength of wurtzite AlN in shear on (1 0 -1 0) along [-1 2 -1 0], by its share of B on Al sites"], "definition": "The crystal's (1 0 -1 0) planes, whose normal is z, are sheared evenly towards [-1 2 -1 0], which is x, with its atoms and the other five stresses relaxed. The guests form an ordered, neutral superlattice in which they fill whole (0 0 0 1) planes, whether or not so much would dissolve. Its planes of guests can set the peak, so a random solution's strength may be quite different. The ideal strength is the first peak of the true stress against the engineering strain, along a path that keeps the cell's periodicity and the symmetry that the load leaves. It is an upper bound for a crystal with no defects, and real ones usually fail far below it.", "method": "r²SCAN, PBEsol and RPBE each relaxed the crystal and followed its own path, in VASP 6.6.1 (a patched build), in a cell of 4 atoms with 2,250 k-points and Gaussian smearing of 0.1 eV. All values are from plane waves to 600 eV and the PAW datasets Al, B_GW and N_GW_new. Stresses were corrected for the basis's Pulay stress. An optimiser of ours relaxed whatever the load's symmetry leaves free, until what was left should change the stress by about 1% or 0.02 GPa, though a point, even the peak, can be some 6% high where the crystal is about to give way. The highest point was then nudged, within that symmetry, and relaxed again more tightly. A fall of under 2% or 0.1 GPa isn't counted as a peak. The peak is the highest calculated point, so its strain can be off by half a step, and its stress can be about 2% low. HSE06 is a single point at r²SCAN's peak, on 176 k-points. Its stress is the slope of its energy along that path, with r²SCAN's change to the finer mesh added, so it only estimates its own peak. The runs had no spin. With no load, the cell was also relaxed from a shake, which found nothing over 0.015 eV lower. A first path then led to a form that is 0.38 eV lower with no load, from which these paths start instead. The pure host's path, on its own usual k-mesh, was tested near its highest stress, and further back if it was unstable there. The test took the phonons by finite displacements (Phonopy), at the 8 wavevectors of a supercell of 32 atoms with 64 k-points, and long waves in every direction from the elastic constants under that stress. It misses instabilities at other wavevectors, and any that has healed by that strain. Wavevectors are in the conventional cell's reciprocal vectors. Gaps are those on the k-mesh. There is no spin–orbit coupling, zero-point motion or temperature.", "known_errors": "Values of this sort haven't been checked against measurements. In a sample of cases, a finer k-mesh with less smearing moved most peaks by under 1%, but several metals' by up to 7%. Where a curve pauses, the mesh can also decide whether that pause counts as the first peak, and so change the value severalfold. Single points in a second code, our DFT code, on the same structures gave most peak stresses within 2%, and all over 1 GPa within 6%. Where PBEsol's peak was estimated in the same way as HSE06's, as a test, it missed that functional's own by 1% at the median, but by over 10% in a few cases. ", "doubts": ["Some of these results are doubtful; see the notes after them."], "how_the_path_ends": {"r2SCAN and RPBE": "The stress passes through a smooth peak. Followed on to a strain of 24.5%, it didn't climb clearly higher.", "PBEsol": "The stress passes through a smooth peak."}, "earlier_instability": "Whether a distortion that the path forbids sets in earlier wasn't tested. In r²SCAN, in the pure host, no tested phonon or long wave is clearly unstable at a strain of 21.0%, where the stress is 99% of its highest.", "pure_host_peak_stress_on_the_same_k_points_GPa": {"r2SCAN": 19.9, "PBEsol": 16.8, "RPBE": 18.0}, "agreement_on_the_change": "The methods agree on the sign. They span 1.3 percentage points, or 2% of their mean size.", "unstrained_crystal": {"space_group": "Cm (8)", "conventional_cell_to_which_the_indices_refer_as_a_mean_over_the_supercell": {"r2SCAN": {"a_ang": 2.709, "b_ang": 3.135, "c_ang": 4.813, "alpha": 102.21, "gamma": 115.61}, "PBEsol": {"a_ang": 2.713, "b_ang": 3.134, "c_ang": 4.829, "alpha": 102.28, "gamma": 115.65}, "RPBE": {"a_ang": 2.735, "b_ang": 3.186, "c_ang": 4.87, "alpha": 102.37, "gamma": 115.41}}, "volume_that_the_guest_adds_good_to_about_1_r2SCAN_ang3": -5.7, "structure_r2SCAN": {"cell_ang": [[-1.171, -0.253, 2.43], [3.135, 0.0, 0.0], [-1.018, 4.704, 0.0]], "atoms_ang": ["Al -0.216 2.143 1.630", "N 1.311 1.553 0.793", "N -0.273 3.982 1.794", "B 0.303 4.769 0.643"]}}, "path_r2SCAN": {"columns": ["strain_percent", "stress_GPa", "energy_meV_per_atom", "volume_change_percent", "strain_along_z_percent", "the_Al–N_bond_that_stretches_most_ang", "gap_eV"], "rows": ["0.0 | 0.0 | 0.0 | 0.0 | 0.0 | 1.906 | 3.62", "1.4 | 1.4 | 0.6 | 0.2 | 0.6 | 1.91 | 3.57", "3.5 | 3.24 | 3.3 | 0.3 | 1.4 | 1.915 | 3.44", "7.0 | 5.59 | 12.2 | 0.5 | 2.6 | 1.924 | 3.17", "10.5 | 7.05 | 24.8 | 0.4 | 3.8 | 1.932 | 2.91", "12.2 | 7.43 | 32.1 | 0.3 | 4.4 | 1.935 | 2.79", "15.8 | 7.57 | 47.3 | -0.2 | 5.3 | 1.941 | 2.45", "17.5 | 7.28 | 54.7 | -0.6 | 5.7 | 1.942 | 2.28"]}, "at_the_highest_stress_r2SCAN": {"space_group": "P1 (1)", "stresses_xx_yy_zz_yz_xz_xy_GPa_tension_positive": [0.02, -0.02, 0.02, 0.02, 7.61, -0.01], "bonds_in_the_cell_with_their_lengths_unstrained_and_here_ang": ["1 Al–N: 1.91 to 1.94", "1 Al–N: 1.84 to 1.86", "1 B–N: 1.49 to 1.50", "1 Al–N: 1.84 to 1.85", "1 Al–N: 1.85 to 1.85", "1 B–N: 1.51 to 1.50", "1 B–N: 1.51 to 1.49"], "structure": {"cell_ang": [[-0.773, -0.15, 2.548], [3.023, 0.0, 0.0], [-1.277, 4.656, 0.0]], "atoms_ang": ["Al -0.134 2.174 1.739", "N 1.321 1.591 0.760", "N -0.283 4.006 1.921", "B 0.078 4.752 0.676"]}}, "gaps_there_on_HSE06's_mesh_eV": {"HSE06": 3.18, "r2SCAN": 2.57}, "notes_on_the_results": {"doubts": ["The guest's cell distorts with no load, and only one of that distortion's orientations to the load was followed."]}, "run_times": ["r²SCAN relaxation of the crystal, in VASP, 3 runs (4 atoms): 31 to 1,432 s each on 16 vCPUs (AMD EPYC).", "r²SCAN relaxations of the crystal with its guest, in VASP, 2 runs (4 atoms): 280 to 411 s each on 16 vCPUs (AMD EPYC, Intel Xeon).", "r²SCAN relaxations along the path, in VASP, 9 runs (4 atoms): 451 to 1,440 s each on 16 vCPUs (AMD EPYC, Intel Xeon).", "r²SCAN phonons and stiffness of the unstrained crystal, in VASP (32 atoms): 849 s on 32 vCPUs (AMD EPYC).", "r²SCAN phonons and stiffness of the strained crystal, in VASP (32 atoms): 3,470 s on 32 vCPUs (AMD EPYC).", "HSE06 single point at the peak, in VASP (4 atoms): 246 s on 32 vCPUs (AMD EPYC).", "r²SCAN single point at the peak, in VASP (4 atoms): 22 s on 16 vCPUs (AMD EPYC).", "PBEsol relaxation of the crystal, in VASP, 2 runs (4 atoms): 25 to 229 s each on 16 vCPUs (AMD EPYC).", "PBEsol relaxations along the path, in VASP, 2 runs (4 atoms): 444 to 624 s each on 16 vCPUs (AMD EPYC).", "RPBE relaxation of the crystal, in VASP, 2 runs (4 atoms): 45 to 281 s each on 16 vCPUs (AMD EPYC).", "RPBE relaxations along the path, in VASP, 4 runs (4 atoms): 233 to 743 s each on 16 vCPUs (AMD EPYC, Intel Xeon)."]}